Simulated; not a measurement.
{"property": "local vibrational modes of a defect", "host": "4H-SiC", "formula": "SiC", "defect": "Cl on a site of C paired with Sc on a site of Si", "symbol": "Cl_C–Sc_Si", "charge": "-1", "space_group_of_the_host": "P6_3mc", "series": ["Local modes of Cl on a site of C paired with another defect, in 4H-SiC", "Local modes of Cl_C–Sc_Si in 4H-SiC, by charge", "Local modes of Cl_C–Sc_Si(-1) across hosts"], "method": "Every value is calculated by DFT, and not measured, in the plane-wave PAW program VASP 6.6.1, and is in the meta-GGA r²SCAN unless it's under another method's name. The cell has 96 sites, on the lattice of r²SCAN in our DFT code, with one mean-value k-point, a cutoff of 500 eV and the PAW files C_GW_new, Cl_GW, Sc_sv_GW and Si. Its charge has a uniform background, and its forces no correction for that. Each run began with a rough one in PBEsol, from neutral atoms, whose mismatch in charge can set off a BRMIX warning there. The form and spin that it starts from were the lowest at this charge in HSE06, in a search of many sites, shapes and spins in our DFT code, on an earlier build, in which this charge is stable for some Fermi levels. That leaves out states whose carrier spreads into the host's bands. Such a search misses a lower form in about 4% of cases. r²SCAN relaxed that start, and moved the light atom (Cl#1) by ±0.02 Å along three axes. The other force constants began as the perfect supercell's in r²SCAN, with guessed springs for new bonds. Those that a local mode needs were then calculated, by further moves along it, until at least 95% of it lay along calculated moves. That analysis is by our own code. To compare methods, the screened hybrid HSE06 and the GGAs PBEsol and RPBE were each set to relax the defect in that cell, and to move one light atom there along its stiffest axis. All keep that one lattice. Each method's own would change its values. There is no dispersion term, spin–orbit coupling, temperature or zero-point expansion of the lattice.", "lab_check": "For modes of heavier atoms, r²SCAN passed a check against 45 measured lines in semiconductors, with none in an oxide. It found no mode for one. Its harmonic values of the rest were 2.0% off on average and 9% at worst, and its changes between defects in one host were 8% off, with the right sign in 269 of the 270 that were over 3%. HSE06 was about 2% off, and PBEsol and RPBE 3 to 4% too low. Over both H and heavier atoms, 45 isotope shifts were 4.6% off. Most of the measured lines were read in abstracts, reviews and tables, and no mode in a gap of the host's bands was among them.", "known_error": "In 95 defects in oxides, nitrides and other crystals with wide gaps, a cell of about twice this size changed local modes by 0.5% on average and 2.6% at most, but for one that relaxed otherwise. A 2×2×2 k-mesh changed those of about 120 defects by 0.2% on average and 3% at most. Harder PAW files at 950 eV changed 115 defects' modes by 0.5% on average and 7% at most. Moving every atom changed three defects' by at most 0.2%. A mode near a band's edge can count as local in one cell and not in another, and one can be missed if it's weakly localised, above all in a gap, or if it lies mostly on a displaced neighbour. Under 1,000 cm⁻¹ HSE06's values, which come from its forces, are now and then rough. ", "definitions": "A local mode here lies outside the perfect crystal's phonon bands (over 1% above their top, or in a gap and 2.5% clear of them), and has at least 30% of its kinetic energy on the light atoms and their neighbours. The defect's other atoms may have modes of their own, which are given apart, and only where they were calculated and lie over 2% above the bands. The point group is that of the atoms within about 3 Å of the defect, to 0.05 Å. Modes that it makes degenerate are given as one, at their mean, since the cell's shape and its k-points can split them, and can lower the point group too. Wavenumbers are harmonic unless they're called anharmonic, and are for each element's commonest isotope. Whether a mode shows in infrared absorption or Raman scattering isn't calculated. A light atom's force constants and own wavenumbers are with every other atom held, along its three principal axes, and aren't lines of a spectrum. Its quartiles are those of the wavenumbers among which its kinetic energy along that axis is shared once all atoms move. Inside the host's bands these are rough, since they rest mostly on the perfect crystal's force constants, and are no sharp lines. A small v is a vacancy.", "notes": ["In the search this charge was stable over less than 0.15 eV of Fermi levels in HSE06, so it may not occur in equilibrium."], "structure_in_r²SCAN": {"shape": "One Cl lies 0.30 Å from a 4-fold site of C, with 3 Si at 2.15 to 2.56 Å and 1 Sc at 2.32 Å. One Sc lies on a 4-fold site of Si, with 3 C at 2.06 to 2.12 Å and 1 Cl at 2.32 Å. Those two atoms are 2.32 Å apart. Of the host's other atoms, these have drawn together: Si–Si from 3.08 to 2.43 Å, Si–Si from 3.08 to 2.50 Å and Si–Si from 3.08 to 2.49 Å.", "point_group": "C1", "atoms_Å": {"Cl#1": "0.000 0.000 0.000", "Si#2": "1.580 -1.199 0.834", "Sc#3": "-1.936 -1.101 0.638", "Si#4": "-0.248 2.176 0.911", "Si#5": "-0.266 -0.154 -2.546"}, "largest_force_left_eV/Å": 0.006}, "electrons_in_r²SCAN": {"net_spin_μB": 1, "moments_in_the_atoms'_spheres_μB": {"Si#4": 0.13}, "least_gap_within_one_spin_at_the_k_point_eV": 0.6, "energies_of_other_net_spins_above_it_unrelaxed_eV": {"3 μB": 1.03}}, "top_of_the_host's_phonon_bands_in_r²SCAN": "956 cm⁻¹, from the force constants of a perfect cell of 160 sites. Those lack the long-range field of the longest longitudinal optical waves, which may lie higher, or in a gap. Without that field a gap among the optical bands can also close, and a mode in it then isn't listed.", "local_modes": "In r²SCAN none was found about Cl#1, whose motion is shared among the host's own modes, or only weakly localised.", "light_atoms_in_r²SCAN": [{"atom": "Cl#1", "neighbours_Å": {"Si#2": 2.151, "Sc#3": 2.317, "Si#4": 2.372, "Si#5": 2.564}, "principal_axes": [{"axis": "-0.96 -0.26 0.07", "force_constant_eV/Å²": 16.8, "own_wavenumber_cm⁻¹": 362, "quartiles_cm⁻¹": [190, 380, 460]}, {"axis": "-0.26 0.83 -0.49", "force_constant_eV/Å²": 11.7, "own_wavenumber_cm⁻¹": 302, "quartiles_cm⁻¹": [220, 250, 350]}, {"axis": "-0.08 0.49 0.87", "force_constant_eV/Å²": 7.69, "own_wavenumber_cm⁻¹": 245, "quartiles_cm⁻¹": [190, 200, 270]}]}], "own_wavenumber_of_Cl#1_along_its_stiffest_axis": {"by_method_cm⁻¹": {"r²SCAN": 362, "HSE06": 358, "PBEsol": 341, "RPBE": 348}, "methods'_range_as_%_of_their_mean": 6.0}, "bonds_by_method_Å": {"Cl#1–Si#2": {"r²SCAN": 2.151, "HSE06": 2.151, "PBEsol": 2.21, "RPBE": 2.194}}, "host_crystal": {"primitive_cell_Å": ["3.0779 0.0000 0.0000", "-1.5390 2.6655 0.0000", "0.0000 0.0000 10.0772"], "supercell_matrices": {"96 sites": [[4, 2, 0], [-2, 2, 0], [1, 2, 1]]}}, "run_times": ["r²SCAN relaxation, force constants and local modes, in VASP, in the small cell (96 atoms): 2,379 s on 16 vCPUs (AMD EPYC).", "HSE06 relaxation and displacements, in VASP, in the small cell (96 atoms): 1,808 s on 32 vCPUs (AMD EPYC).", "PBEsol relaxation and displacements, in VASP, in the small cell (96 atoms): 1,048 s on 16 vCPUs (AMD EPYC).", "RPBE relaxation and displacements, in VASP, in the small cell (96 atoms): 785 s on 16 vCPUs (AMD EPYC).", "r²SCAN single point at another spin, in VASP, in the small cell (96 atoms): 209 s on 16 vCPUs (AMD EPYC)."]}